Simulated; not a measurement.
{"material": "I4/mmm Ba₄As₂O(101) on P-3c1 Mg₄Ta₂O₉(0001)", "family": "junctions of semiconductors and insulators", "design": {"substrate": "Mg4Ta2O9", "film": "Ba4As2O", "fit": 1}, "method": "One abrupt interface between two stoichiometric slabs in vacuum, at 0 K, with the film strained to the substrate. Indices are on the axes of each space group's standard setting. Each crystal was relaxed beforehand in r²SCAN+rVV10 in VASP. The learned potential PET-MAD ranked its faces and endings, and with D3 chose the arrangement, and but for magnetic metals and some other magnets set the film's thinning and inner displacements and each slab's far face, which DFT holds as they are. r²SCAN+rVV10 in our DFT code (PAW, 480 eV, dipole correction) relaxed up to 6 Å on each side of the interface, and the same atoms of each slab alone, for up to three pairs of endings. The values are those of the pair with the highest work of separation less the cost of its two cuts, which is the potential's less what the bare slabs gain in DFT. Band edges are those of the unstrained bulk crystals in HSE06, plus any spin–orbit shift from r²SCAN in VASP, lined up by the atoms' potentials in each slab's middle, and followed to the interface along any field there.", "check_against_measurements": {"summary": "The valence offsets were compared with published measurements on 103 pairs, whatever face was measured, and the conduction offsets on 40, many of them derived from measured gaps. They were 0.91 and 0.93 eV off (root mean square). Half of the valence offsets were within 0.38 eV, but 19 missed by over 1 eV, and the worst by 3.9 eV. Sorted afterwards, those with a face that is said to be made neutral by a partly filled plane, or with a warning of a field, did no better than predicting no change, and those with a gap of over 6 eV were about 1.2 eV off. The work and the dipole are unchecked. About a fifth of the library was added after this comparison: most of its magnets, ordered alloys and semimetals, every crystal of over 24 atoms, and those with Pr, Nd or a noble gas.", "properties": {"valence offset": {"bar": "missed, with a mean error in a change of 0.92 eV, against a bar of 0.35 and 1.76 for predicting no change", "least_change_taken_as_resolved": "0.95 eV"}, "conduction offset": {"bar": "missed, with a mean error in a change of 0.70 eV, against a bar of 0.35 and 1.42 for predicting no change", "least_change_taken_as_resolved": "0.95 eV"}}}, "known_limit": "Our DFT code often warns that a k-mesh, which is shifted off Γ, lacks the crystal's symmetry. For 107 bulk crystals with that warning, the HSE06 gaps were within 0.1 eV of VASP's. Its effect on the slabs is untested.", "warnings": ["Only those faces of Mg₄Ta₂O₉ that have small cells were tried, so it may have one of lower energy.", "Nothing tests how far the two crystals would react in time, or whether this interface could be grown. Other faces, endings or oxygen contents can give very different values."], "caution": "Some of these results are doubtful; see the notes after them.", "substrate": {"formula": "Mg4Ta2O9", "space_group": "P-3c1", "lattice_lengths_A": [5.135, 5.135, 13.96], "face": "(0001)", "cells_in_the_ending": 1, "outer_planes_before_relaxing": "Mg, O₃ at 1.0 Å, Ta at 1.8 Å, Mg at 2.4 Å", "on_the_relaxed_bare_face": "each element's outermost atom lies at a depth of 0.0 Å for Mg, 0.3 Å for O and 1.2 Å for Ta", "hse06_gap_eV": 5.89, "r2scan_rvv10_gap_without_spin_orbit_coupling_eV": 4.82, "spin_orbit_coupling_included": true, "bare_ionisation_energy_eV": 6.44, "bare_electron_affinity_eV": 0.55}, "film": {"formula": "Ba4As2O", "space_group": "I4/mmm", "lattice_lengths_A": [5.136, 5.136, 17.242], "face": "(101)", "cells_in_the_ending": 1, "outer_planes_before_relaxing": "BaO, Ba at 0.9 Å, As at 1.8 Å, Ba at 2.5 Å", "on_the_relaxed_bare_face": "each element's outermost atom lies at a depth of 0.0 Å for Ba, 0.1 Å for O and 2.1 Å for As", "note": "The lattice lengths are the unstrained crystal's, and the bare levels the strained film's.", "hse06_gap_eV": 1.13, "r2scan_rvv10_gap_without_spin_orbit_coupling_eV": 0.94, "spin_orbit_coupling_included": true, "bare_ionisation_energy_eV": 2.09, "bare_electron_affinity_eV": 0.95}, "fit": "2 cells of Ba₄As₂O(101) on 4 of Mg₄Ta₂O₉(0001), with [010] along [11-20], in 91.4 Å² and 250 atoms; the film is strained by +0.0% and −1.1% in the plane and +0.5% along its normal", "values": {"valence_offset_eV": 3.71, "conduction_offset_eV": -1.04, "work_of_separation_J_per_m2": 1.45, "shortest_distance_across_A": 1.91, "interface_dipole_eV": -0.64, "alignment": "straddling (type I), with the lower conduction edge in Ba₄As₂O and the higher valence edge in Ba₄As₂O"}, "standard_errors": {}, "definitions": {"valence_offset_eV": "The film's valence edge less the substrate's.", "conduction_offset_eV": "The film's conduction edge less the substrate's.", "work_of_separation_J_per_m2": "The energy to part the interface into two relaxed slabs, with the film still strained.", "shortest_distance_across_A": "The shortest distance between an atom of the substrate and one of the film.", "interface_dipole_eV": "How far joining raises the film's levels against the substrate's, from where a common vacuum level puts them."}, "search": ["the learned potential PET-MAD, with D3's dispersion, relaxed 32 placings of 2 pairs of endings, and has a work of separation of 1.44 J/m² for this one", "Mg₄Ta₂O₉ ends, before relaxing and in one cell of its face, in Mg, O₃ at 1.0 Å, Ta at 1.8 Å, Mg at 2.4 Å", "Ba₄As₂O ends, before relaxing and in one cell of its face, in BaO, Ba at 0.9 Å, As at 1.8 Å, Ba at 2.5 Å"], "other_endings": ["in the same DFT with Ba₄As₂O ending in Ba, As at 0.9 Å, Ba at 1.6 Å, As at 2.3 Å, which ranks 0.14 J/m² behind: valence offset +4.20 eV, conduction offset −0.55 eV, dipole +0.38 eV and work of separation 1.32 J/m², with a bare ionisation energy of 2.61 eV for Ba₄As₂O and As–Mg nearest across (its joined cell's furthest atom, of Mg, moved 1.77 Å; less sure, for a field in a slab and a rearranged joined cell)"], "bonding": "shortest distance across 1.91 Å (O–Mg, the film's atom first); contacts within 1.17 times their covalent radii and 0.7 Å of both atoms' shortest: O–Mg 2.2 per nm² at 1.91–1.92 Å, Ba–O 10.9 per nm² at 2.57–3.05 Å, As–Mg 2.2 per nm² at 2.66 Å", "structure": {"cell_A": [[5.135, 0.0, 0.0], [0.0, 17.789, 0.0], [0.0, 0.0, 57.6]], "symbols": "Mg O O O Ta Mg O O O Mg Ta O O O Mg Mg O O O Ta Mg O O O Mg Ta O O O Mg Mg O O O Ta Mg O O O Mg Ta O O O Mg Mg O O O Ta Mg O O O Mg Ta O O O Mg Mg O O O Ta Mg O O O Mg Ta O O O Mg Mg O O O Ta Mg O O O Mg Ta O O O Mg Mg O O O Ta Mg O O O Mg Ta O O O Mg Mg O O O Ta Mg O O O Mg Ta O O O Mg Mg O O O Ta Mg O O O Mg Ta O O O Mg Mg O O O Ta Mg O O O Mg Ta O O O Mg Mg O O O Ta Mg O O O Mg Ta O O O Mg Mg O O O Ta Mg O O O Mg Ta O O O Mg Ba As Ba As Ba Ba O Ba As Ba As Ba Ba O Ba As Ba As Ba Ba O Ba As Ba As Ba Ba O Ba As Ba As Ba Ba O Ba As Ba As Ba Ba O Ba As Ba As Ba Ba O Ba As Ba As Ba Ba O Ba As Ba As Ba Ba O Ba As Ba As Ba Ba O", "substrate_atoms": 180, "positions_from_the_learned_potential_A": [[5.13, 2.96, 6.61], [4.19, 1.39, 6.99], [1.68, 0.12, 6.99], [1.84, 2.93, 6.99], [5.13, 17.78, 7.82], [2.57, 1.48, 8.36], [3.32, 3.15, 9.31], [0.75, 1.3, 9.31], [3.64, 17.79, 9.31], [5.13, 2.96, 10.18], [0.0, 17.79, 10.8], [1.6, 3.02, 11.62], [4.28, 4.32, 11.62], [4.39, 1.55, 11.62], [2.57, 1.48, 12.58], [5.14, 2.96, 13.03], [0.97, 1.42, 13.98], [3.42, 0.13, 13.98], [3.32, 2.9, 13.98], [0.0, 0.0, 14.79], [2.57, 1.48, 15.46], [4.39, 1.29, 16.29], [1.82, 3.16, 16.29], [1.49, 0.0, 16.29], [5.14, 2.96, 17.13], [0.0, 0.0, 17.79], [3.54, 3.02, 18.6], [0.85, 4.32, 18.6], [0.75, 1.55, 18.6], [2.57, 1.48, 19.56], [5.14, 2.96, 20.01], [4.17, 1.42, 20.96], [1.72, 0.13, 20.96], [1.82, 2.9, 20.96], [5.13, 17.78, 21.77], [2.56, 1.47, 22.41], [3.27, 3.14, 23.29], [0.75, 1.32, 23.29], [3.67, 0.01, 23.25], [5.07, 2.95, 24.23], [0.07, 0.06, 24.76], [1.61, 3.02, 25.73], [4.17, 4.29, 25.6], [4.37, 1.51, 25.61], [2.61, 1.46, 26.47], [2.57, 7.41, 6.61], [1.62, 5.83, 6.99], [4.24, 4.57, 6.99], [4.4, 7.37, 6.99], [2.57, 4.44, 7.82], [5.13, 5.93, 8.36], [0.75, 7.6, 9.31], [3.31, 5.75, 9.31], [1.07, 4.44, 9.31], [2.57, 7.41, 10.18], [2.57, 4.45, 10.8], [4.17, 7.47, 11.62], [1.72, 8.77, 11.62], [1.82, 6.0, 11.62], [5.14, 5.93, 12.58], [2.57, 7.41, 13.03], [3.54, 5.87, 13.98], [0.85, 4.57, 13.98], [0.75, 7.34, 13.98], [2.57, 4.45, 14.79], [5.14, 5.93, 15.46], [1.82, 5.73, 16.29], [4.39, 7.61, 16.29], [4.05, 4.45, 16.29], [2.57, 7.41, 17.13], [2.57, 4.45, 17.79], [0.97, 7.47, 18.6], [3.42, 8.77, 18.6], [3.32, 6.0, 18.6], [5.14, 5.93, 19.56], [2.57, 7.41, 20.01], [1.6, 5.87, 20.96], [4.28, 4.57, 20.96], [4.39, 7.34, 20.96], [2.57, 4.45, 21.76], [5.11, 5.93, 22.42], [0.69, 7.61, 23.29], [3.29, 5.72, 23.28], [1.03, 4.4, 23.28], [2.5, 7.43, 24.13], [2.48, 4.36, 24.74], [4.01, 7.58, 25.52], [1.56, 8.79, 25.66], [1.71, 5.92, 25.5], [4.95, 6.0, 25.99], [5.13, 11.86, 6.61], [4.19, 10.28, 6.99], [1.68, 9.02, 6.99], [1.84, 11.82, 6.99], [5.13, 8.89, 7.82], [2.57, 10.37, 8.36], [3.32, 12.04, 9.31], [0.75, 10.19, 9.31], [3.64, 8.89, 9.31], [5.13, 11.86, 10.18], [0.0, 8.89, 10.8], [1.6, 11.92, 11.62], [4.28, 13.21, 11.62], [4.39, 10.44, 11.62], [2.57, 10.38, 12.58], [0.0, 11.86, 13.03], [0.97, 10.32, 13.98], [3.42, 9.02, 13.98], [3.32, 11.79, 13.98], [0.0, 8.89, 14.79], [2.57, 10.38, 15.46], [4.39, 10.18, 16.29], [1.82, 12.06, 16.29], [1.49, 8.89, 16.29], [0.0, 11.86, 17.13], [0.0, 8.89, 17.79], [3.54, 11.92, 18.6], [0.85, 13.21, 18.6], [0.75, 10.44, 18.6], [2.57, 10.38, 19.56], [0.0, 11.86, 20.01], [4.17, 10.32, 20.96], [1.72, 9.02, 20.96], [1.82, 11.79, 20.96], [5.13, 8.89, 21.77], [2.55, 10.39, 22.41], [3.35, 12.04, 23.28], [0.72, 10.2, 23.3], [3.61, 8.92, 23.24], [0.04, 11.87, 24.25], [5.04, 8.98, 24.77], [1.66, 11.98, 25.7], [4.31, 13.26, 25.64], [4.29, 10.46, 25.64], [2.48, 10.35, 26.47], [2.57, 16.3, 6.61], [1.62, 14.73, 6.99], [4.24, 13.46, 6.99], [4.4, 16.27, 6.99], [2.57, 13.34, 7.82], [5.13, 14.82, 8.36], [0.75, 16.49, 9.31], [3.31, 14.64, 9.31], [1.07, 13.34, 9.31], [2.57, 16.31, 10.18], [2.57, 13.34, 10.8], [4.17, 16.37, 11.62], [1.72, 17.66, 11.62], [1.82, 14.89, 11.62], [0.0, 14.82, 12.58], [2.57, 16.31, 13.03], [3.54, 14.76, 13.98], [0.85, 13.47, 13.98], [0.75, 16.24, 13.98], [2.57, 13.34, 14.79], [0.0, 14.82, 15.46], [1.82, 14.63, 16.29], [4.39, 16.5, 16.29], [4.05, 13.34, 16.29], [2.57, 16.31, 17.13], [2.57, 13.34, 17.79], [0.97, 16.37, 18.6], [3.42, 17.66, 18.6], [3.32, 14.89, 18.6], [0.0, 14.82, 19.56], [2.57, 16.31, 20.01], [1.6, 14.76, 20.96], [4.28, 13.47, 20.96], [4.39, 16.24, 20.96], [2.58, 13.35, 21.76], [0.04, 14.83, 22.41], [0.79, 16.52, 23.26], [3.36, 14.61, 23.23], [1.1, 13.33, 23.3], [2.64, 16.31, 24.11], [2.65, 13.27, 24.74], [4.24, 16.39, 25.49], [1.72, 17.69, 25.66], [1.99, 14.88, 25.46], [0.19, 14.89, 26.0], [3.86, 17.07, 50.99], [3.87, 2.14, 50.05], [1.32, 4.22, 50.19], [3.87, 6.83, 49.34], [1.3, 1.0, 48.06], [3.88, 4.0, 47.42], [1.31, 4.05, 47.62], [1.31, 6.76, 46.68], [3.87, 1.02, 45.62], [1.31, 3.25, 44.96], [3.88, 5.47, 44.32], [1.31, 17.43, 43.35], [3.88, 2.52, 42.49], [1.31, 2.51, 42.49], [1.31, 5.4, 41.64], [3.87, 17.36, 40.67], [1.31, 1.8, 40.02], [3.88, 4.02, 39.37], [1.31, 15.98, 38.4], [3.88, 1.07, 37.55], [1.31, 1.06, 37.55], [1.31, 3.95, 36.69], [1.31, 7.01, 35.72], [1.31, 0.35, 35.07], [3.88, 2.57, 34.42], [3.87, 5.63, 33.46], [3.67, 17.45, 32.55], [1.1, 17.61, 32.48], [1.37, 2.54, 31.85], [1.77, 5.64, 30.99], [0.7, 16.48, 30.05], [2.87, 1.26, 29.13], [0.02, 3.56, 28.21], [2.94, 15.95, 27.68], [0.36, 15.01, 27.9], [1.3, 8.18, 50.99], [1.31, 11.03, 50.05], [3.88, 13.12, 50.19], [1.3, 15.73, 49.34], [3.87, 9.9, 48.06], [1.31, 12.89, 47.42], [3.88, 12.95, 47.62], [3.88, 15.65, 46.68], [1.31, 9.91, 45.62], [3.88, 12.14, 44.96], [1.31, 14.37, 44.32], [3.87, 8.53, 43.35], [1.31, 11.41, 42.49], [3.88, 11.41, 42.49], [3.88, 14.3, 41.64], [1.31, 8.46, 40.67], [3.88, 10.69, 40.02], [1.31, 12.92, 39.37], [3.87, 7.08, 38.4], [1.31, 9.96, 37.55], [3.88, 9.96, 37.55], [3.88, 12.85, 36.69], [3.87, 15.91, 35.72], [3.88, 9.24, 35.07], [1.31, 11.47, 34.42], [1.31, 14.53, 33.46], [1.5, 8.55, 32.57], [4.09, 8.72, 32.48], [3.8, 11.43, 31.86], [3.43, 14.53, 30.98], [4.49, 7.58, 30.06], [2.3, 10.16, 29.13], [0.03, 12.47, 28.26], [2.24, 7.09, 27.71], [4.85, 6.11, 27.89]], "relaxed_positions_A": [[5.13, 2.96, 6.61], [4.19, 1.39, 6.99], [1.68, 0.12, 6.99], [1.84, 2.93, 6.99], [5.13, 17.78, 7.82], [2.57, 1.48, 8.36], [3.32, 3.15, 9.31], [0.75, 1.3, 9.31], [3.64, 17.79, 9.31], [5.13, 2.96, 10.18], [0.0, 17.79, 10.8], [1.6, 3.02, 11.62], [4.28, 4.32, 11.62], [4.39, 1.55, 11.62], [2.57, 1.48, 12.58], [5.14, 2.96, 13.03], [0.97, 1.42, 13.98], [3.42, 0.13, 13.98], [3.32, 2.9, 13.98], [0.0, 0.0, 14.79], [2.57, 1.48, 15.46], [4.39, 1.29, 16.29], [1.82, 3.16, 16.29], [1.49, 0.0, 16.29], [5.14, 2.96, 17.13], [0.0, 0.0, 17.79], [3.54, 3.02, 18.6], [0.85, 4.32, 18.6], [0.75, 1.55, 18.6], [2.57, 1.48, 19.56], [5.14, 2.96, 20.01], [4.17, 1.42, 20.96], [1.72, 0.13, 20.96], [1.82, 2.9, 20.96], [5.13, 17.78, 21.78], [2.56, 1.47, 22.42], [3.28, 3.14, 23.29], [0.75, 1.32, 23.3], [3.67, 0.01, 23.26], [5.07, 2.94, 24.25], [0.07, 0.06, 24.78], [1.61, 3.02, 25.74], [4.18, 4.29, 25.6], [4.37, 1.51, 25.62], [2.61, 1.44, 26.49], [2.57, 7.41, 6.61], [1.62, 5.83, 6.99], [4.24, 4.57, 6.99], [4.4, 7.37, 6.99], [2.57, 4.44, 7.82], [5.13, 5.93, 8.36], [0.75, 7.6, 9.31], [3.31, 5.75, 9.31], [1.07, 4.44, 9.31], [2.57, 7.41, 10.18], [2.57, 4.45, 10.8], [4.17, 7.47, 11.62], [1.72, 8.77, 11.62], [1.82, 6.0, 11.62], [5.14, 5.93, 12.58], [2.57, 7.41, 13.03], [3.54, 5.87, 13.98], [0.85, 4.57, 13.98], [0.75, 7.34, 13.98], [2.57, 4.45, 14.79], [5.14, 5.93, 15.46], [1.82, 5.73, 16.29], [4.39, 7.61, 16.29], [4.05, 4.45, 16.29], [2.57, 7.41, 17.13], [2.57, 4.45, 17.79], [0.97, 7.47, 18.6], [3.42, 8.77, 18.6], [3.32, 6.0, 18.6], [5.14, 5.93, 19.56], [2.57, 7.41, 20.01], [1.6, 5.87, 20.96], [4.28, 4.57, 20.96], [4.39, 7.34, 20.96], [2.57, 4.45, 21.77], [5.12, 5.93, 22.43], [0.7, 7.61, 23.28], [3.29, 5.72, 23.28], [1.03, 4.4, 23.28], [2.5, 7.42, 24.15], [2.49, 4.36, 24.75], [4.02, 7.57, 25.52], [1.57, 8.78, 25.66], [1.71, 5.92, 25.51], [4.96, 6.0, 26.0], [5.13, 11.86, 6.61], [4.19, 10.28, 6.99], [1.68, 9.02, 6.99], [1.84, 11.82, 6.99], [5.13, 8.89, 7.82], [2.57, 10.37, 8.36], [3.32, 12.04, 9.31], [0.75, 10.19, 9.31], [3.64, 8.89, 9.31], [5.13, 11.86, 10.18], [0.0, 8.89, 10.8], [1.6, 11.92, 11.62], [4.28, 13.21, 11.62], [4.39, 10.44, 11.62], [2.57, 10.38, 12.58], [0.0, 11.86, 13.03], [0.97, 10.32, 13.98], [3.42, 9.02, 13.98], [3.32, 11.79, 13.98], [0.0, 8.89, 14.79], [2.57, 10.38, 15.46], [4.39, 10.18, 16.29], [1.82, 12.06, 16.29], [1.49, 8.89, 16.29], [0.0, 11.86, 17.13], [0.0, 8.89, 17.79], [3.54, 11.92, 18.6], [0.85, 13.21, 18.6], [0.75, 10.44, 18.6], [2.57, 10.38, 19.56], [0.0, 11.86, 20.01], [4.17, 10.32, 20.96], [1.72, 9.02, 20.96], [1.82, 11.79, 20.96], [5.13, 8.89, 21.78], [2.55, 10.39, 22.42], [3.35, 12.03, 23.29], [0.73, 10.2, 23.31], [3.61, 8.91, 23.24], [0.04, 11.87, 24.27], [5.05, 8.97, 24.78], [1.65, 11.97, 25.71], [4.31, 13.26, 25.65], [4.3, 10.46, 25.64], [2.49, 10.34, 26.48], [2.57, 16.3, 6.61], [1.62, 14.73, 6.99], [4.24, 13.46, 6.99], [4.4, 16.27, 6.99], [2.57, 13.34, 7.82], [5.13, 14.82, 8.36], [0.75, 16.49, 9.31], [3.31, 14.64, 9.31], [1.07, 13.34, 9.31], [2.57, 16.31, 10.18], [2.57, 13.34, 10.8], [4.17, 16.37, 11.62], [1.72, 17.66, 11.62], [1.82, 14.89, 11.62], [0.0, 14.82, 12.58], [2.57, 16.31, 13.03], [3.54, 14.76, 13.98], [0.85, 13.47, 13.98], [0.75, 16.24, 13.98], [2.57, 13.34, 14.79], [0.0, 14.82, 15.46], [1.82, 14.63, 16.29], [4.39, 16.5, 16.29], [4.05, 13.34, 16.29], [2.57, 16.31, 17.13], [2.57, 13.34, 17.79], [0.97, 16.37, 18.6], [3.42, 17.66, 18.6], [3.32, 14.89, 18.6], [0.0, 14.82, 19.56], [2.57, 16.31, 20.01], [1.6, 14.76, 20.96], [4.28, 13.47, 20.96], [4.39, 16.24, 20.96], [2.58, 13.35, 21.77], [0.03, 14.82, 22.43], [0.79, 16.51, 23.27], [3.36, 14.61, 23.24], [1.1, 13.32, 23.3], [2.64, 16.31, 24.14], [2.65, 13.26, 24.75], [4.24, 16.39, 25.5], [1.72, 17.67, 25.66], [1.99, 14.87, 25.47], [0.19, 14.88, 26.01], [3.86, 17.13, 51.0], [3.88, 2.19, 50.06], [1.32, 4.28, 50.2], [3.87, 6.89, 49.35], [1.31, 1.06, 48.07], [3.88, 4.05, 47.43], [1.31, 4.11, 47.63], [1.31, 6.81, 46.69], [3.88, 1.07, 45.63], [1.31, 3.3, 44.98], [3.88, 5.53, 44.33], [1.31, 17.48, 43.36], [3.88, 2.57, 42.5], [1.31, 2.57, 42.5], [1.32, 5.46, 41.65], [3.88, 17.41, 40.68], [1.31, 1.85, 40.03], [3.88, 4.08, 39.38], [1.31, 16.03, 38.41], [3.88, 1.12, 37.56], [1.31, 1.12, 37.56], [1.32, 4.01, 36.7], [1.31, 7.07, 35.73], [1.31, 0.4, 35.08], [3.88, 2.63, 34.43], [3.88, 5.69, 33.47], [3.68, 17.46, 32.58], [1.1, 17.63, 32.5], [1.4, 2.57, 31.87], [1.77, 5.67, 30.99], [0.71, 16.51, 30.05], [2.85, 1.26, 29.13], [0.04, 3.54, 28.2], [2.94, 15.9, 27.72], [0.36, 15.0, 27.91], [1.3, 8.23, 51.0], [1.31, 11.09, 50.06], [3.89, 13.17, 50.2], [1.3, 15.78, 49.35], [3.87, 9.95, 48.07], [1.31, 12.95, 47.43], [3.88, 13.0, 47.63], [3.88, 15.71, 46.69], [1.31, 9.97, 45.63], [3.88, 12.2, 44.98], [1.31, 14.42, 44.33], [3.88, 8.59, 43.36], [1.31, 11.47, 42.5], [3.88, 11.46, 42.5], [3.88, 14.35, 41.65], [1.31, 8.52, 40.68], [3.88, 10.75, 40.03], [1.31, 12.97, 39.38], [3.88, 7.14, 38.41], [1.31, 10.02, 37.56], [3.88, 10.01, 37.56], [3.88, 12.9, 36.7], [3.88, 15.96, 35.73], [3.88, 9.3, 35.08], [1.31, 11.52, 34.43], [1.31, 14.58, 33.47], [1.5, 8.57, 32.59], [4.09, 8.73, 32.5], [3.79, 11.46, 31.89], [3.42, 14.55, 30.98], [4.48, 7.6, 30.07], [2.36, 10.17, 29.14], [0.02, 12.43, 28.24], [2.25, 7.06, 27.75], [4.86, 6.12, 27.91]], "largest_force_eV_per_A": 0.011}, "notes_on_the_results": {"warnings": ["The joined cell has rearranged, moving an atom of Ba in Ba₄As₂O by 1.5 Å, and another search could end elsewhere."]}, "run_times": ["structure search with the learned potential PET-MAD and D3 (250 atoms): 693 s on 16 vCPUs (AMD EPYC).", "r²SCAN+rVV10 potentials and edges of a bulk crystal in our DFT code, 2 runs (7 to 30 atoms): 6 to 8 s each on 16 vCPUs (AMD EPYC).", "HSE06 band edges of a bulk crystal in our DFT code (30 atoms): 26 s on 60 vCPUs (AMD EPYC).", "HSE06 band edges of a bulk crystal in our DFT code (7 atoms): 10 s on 16 vCPUs (AMD EPYC).", "r²SCAN+rVV10 relaxation of a slab in our DFT code, 5 runs (70 to 250 atoms): 107 to 3,105 s each on 16 vCPUs (AMD EPYC, Intel Xeon).", "r²SCAN+rVV10 single point of a slab in our DFT code, 5 runs (70 to 250 atoms): 99 to 604 s each on 16 vCPUs (AMD EPYC, Intel Xeon)."]}